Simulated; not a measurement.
{"formula": "Zr6IrIn2", "space_group": "P-62m", "property": "magnetic ground state among collinear orders", "method": {"name": "r²SCAN", "program": "dft", "known_error": "On metals with no moment on V to Ni or in an f shell in our tests, it told rightly whether a magnet has a net moment or is an antiferromagnet in 4 of 7, gave moments to 7 of 18 that have no magnetic order, and made weak magnets' moments several times too large. Its competing phases and elements may have used any of our builds. Put on one zero, their energies agreed within 0.13 meV per atom in nine of ten, but about one magnetic run in fifty ended in another state."}, "notes": ["The moments are spins alone, and a site's is that within a sphere whose radius is about 0.4 of its atom's shortest bond.", "A label such as Zr1 counts that element's sites, in the structure's order.", "The values with spin–orbit coupling rest on a further run, with no atom moved and the spins started along c. All the others leave it out."], "caution": "Some of these results are doubtful; see the notes after them.", "structure": {"cell": {"a": 8.176, "c": 3.446}, "sites": [["Zr", "3f", 0.3927, 0, 0], ["Zr", "3g", 0.7486, 0, 0.5], ["Ir", "1a", 0, 0, 0], ["In", "2d", "1/3", "2/3", 0.5]], "relaxed_in": "r²SCAN", "starting_structure": "a guess, made by putting other elements into a known structure and scaling its cell"}, "values": {"magnetic_order": "ferromagnetic", "kind_of_order_is_decided_in_this_method": false, "net_moment_μB_per_formula_unit": 1.07, "magnetisation_T": 0.063, "site_moments_μB": {"Zr1": 0.09, "Zr2": 0.06}, "spin_polarisation_at_fermi_level_percent": -18, "with_spin_orbit": {"net_spin_moment_μB_per_formula_unit": 0.99}, "without_it_on_the_same_k_points": {"net_spin_moment_μB_per_formula_unit": 1.14}, "list_of_orders": [{"order": "parallel spins", "energy_meV_per_magnetic_atom": 0}, {"order": "no moments", "energy_meV_per_magnetic_atom": 2.6}]}, "ground_state": {"method": "r²SCAN", "program": "dft", "energy_above_hull_meV_per_atom": 15}, "notes_on_the_results": {"notes": ["By their coarse meshes of k-points, the list's energies can be several meV off.", "The polarisation is averaged over about 0.1 eV, and is negative since it favours the minority spin.", "The magnetic order is undecided, since the lowest states are too close to rank with confidence. One of them has no moments, and the values are for another. DFT often gives a metal weak moments that the real one lacks, so this one's may not be real.", "No state is clearly lower than this one, of those found from eight collinear starts. The list's distances and energies, per Zr, are from rougher runs with fewer k-points, on the structure relaxed from parallel spins. With the two compared states relaxed and with the full k-points, the best other state lies 1.2 meV per Zr higher. One rougher run, whose opposed spins are slight within the atomic spheres, ended 1.1 meV per Zr above parallel spins, and isn't counted among the other states."]}}